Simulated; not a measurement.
{"series": "Core-level shifts of the host's atoms around a guest on a site of In next to an interstitial F in bixbyite In₂O₃", "what_changes": "the guest and the charge, and with them at times the shape or the kind of site", "about": "These values are gathered from the members' own records, and the series may have further members that aren't given here. A pair of members is compared in the methods that have both. The methods disagree on it if two put it in opposite orders, each by more than any stated margin, and it's otherwise too close to tell if one is within that margin. Signs are counted likewise. A percentage is null where the mean size is within the margin. Agreement between methods doesn't show that they're right.", "quantities": [{"quantity": "the O 1s shift of any O that is bonded to H, or else of the defect's own O, or else of the one whose bonds it changes most, or if our count of bonds finds none, of the one within 5.5 Å that has the largest initial-state shift, against its own site in the perfect crystal (or, if it's on none, the mean of the sites), in eV", "methods_and_checks": ["Each is a ΔSCF shift in VASP, with a whole core hole, on r²SCAN's structure in a cell of 160 sites, and is positive for a higher binding energy. A small v is a vacancy. This method missed its lab check: r²SCAN's shifts of hosts' atoms were a mean 56% off those measured for the same bonds at surfaces, at interfaces and in films, mostly too large at charged defects and too small at neutral ones, and its shifts of guests were 89% off. That of Si–H in silicon had the wrong sign, and no metal's line was checked."], "members": [{"member": "Ga_In–F_i(-1)", "note": "The O is on or near a site of its own, 1.9 Å from the nearest part of the defect, and has 1 Ga at 1.92 Å, 3 In at 2.18 to 2.37 Å and 1 F at 2.47 Å. The site of In that holds Ga is of kind 1 of 2, which has 6 O at 2.18 Å in the perfect crystal.", "r²SCAN": -0.77, "HSE06": -0.79, "PBEsol": -0.71}, {"member": "Ge_In–F_i(0)", "note": "The O is on or near a site of its own, 1.9 Å from the nearest part of the defect, and has 1 Ge at 1.94 Å and 3 In at 2.18 to 2.29 Å. The site of In that holds Ge is of kind 1 of 2, which has 6 O at 2.18 Å in the perfect crystal. Another O's initial-state shift in r²SCAN is the other way, -0.62 eV against this one's +0.37.", "r²SCAN": 0.39, "HSE06": 0.4, "PBEsol": 0.36}, {"member": "Hf_In–F_i(0)", "note": "The O is on or near a site of its own, 2.1 Å from the nearest part of the defect, and has 1 Hf at 2.06 Å, 3 In at 2.08 to 2.62 Å and 1 F at 2.38 Å. The site of In that holds Hf is of kind 2 of 2, which has 6 O at 2.13 to 2.23 Å in the perfect crystal.", "r²SCAN": -0.41, "HSE06": -0.42, "PBEsol": -0.38}, {"member": "Sn_In–F_i(0)", "note": "The O is on or near a site of its own, 2.1 Å from the nearest part of the defect, and has 1 Sn at 2.07 Å and 3 In at 2.16 to 2.28 Å. The site of In that holds Sn is of kind 1 of 2, which has 6 O at 2.18 Å in the perfect crystal. Another O's initial-state shift in r²SCAN is the other way, -0.53 eV against this one's +0.46.", "r²SCAN": 0.5, "HSE06": 0.52, "PBEsol": 0.45}, {"member": "Zr_In–F_i(0)", "note": "The O is on or near a site of its own, 2.1 Å from the nearest part of the defect, and has 1 Zr at 2.07 Å, 3 In at 2.08 to 2.61 Å and 1 F at 2.39 Å. The site of In that holds Zr is of kind 2 of 2, which has 6 O at 2.13 to 2.23 Å in the perfect crystal.", "r²SCAN": -0.4, "HSE06": -0.42, "PBEsol": -0.38}], "agreement": {"margin": 0.1, "all methods": {"on_each_member's_sign": {"agree": 5, "disagree": 0}, "on_each_pair's_order": {"agree": 8, "disagree": 0, "too_close_to_tell": 2}}, "HSE06 against r²SCAN": {"on_each_member's_sign": {"agree": 5, "disagree": 0}, "on_each_pair's_order": {"agree": 9, "disagree": 0, "too_close_to_tell": 1}, "mean_difference": -0.004, "mean_absolute_difference_as_percent_of_the_mean_size": 3.2, "mean_absolute_difference_in_changes_between_members_as_percent_of_their_mean_size": 3.3}, "PBEsol against r²SCAN": {"on_each_member's_sign": {"agree": 5, "disagree": 0}, "on_each_pair's_order": {"agree": 8, "disagree": 0, "too_close_to_tell": 2}, "mean_difference": 0.006, "mean_absolute_difference_as_percent_of_the_mean_size": 7.7, "mean_absolute_difference_in_changes_between_members_as_percent_of_their_mean_size": 8.4}}}]}